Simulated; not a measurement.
{"formula": "Rb2Mg5Sb4", "space_group": "Cmcm", "property": "Bader charges", "method": {"name": "r²SCAN+rVV10, with Bader's analysis of the density", "program": "our DFT code", "known_error": "In our tests on over 100 crystals, our DFT code's and VASP's mean charges of an element differed by 0.01 e in the median, and by about 0.3 e at most, in perchlorates, where our DFT code's match a calculation with all the electrons."}, "notes": ["A Bader charge is not an oxidation state: in a salt it's usually smaller, and in an alloy it also counts how the atoms share the space.", "Our own script averages the atoms' charges, and gives any maximum of the density on a bond between two like atoms of a non-metal or metalloid to those atoms.", "The values leave out spin–orbit coupling.", "The remaining notes are on the crystal's structure and ground state.", "The gap in r²SCAN+rVV10 is typically 20 to 30% too narrow, by our tests.", "With spin–orbit coupling a gap in r²SCAN+rVV10 is usually too narrow, so it needn't be nearer the real one than the gap without."], "values": {"mean_charges_e": {"Rb": 0.76, "Mg": 1.54, "Sb": -2.31}, "mean_basin_volumes_Å3": {"Rb": 29.7, "Mg": 7.9, "Sb": 58.7}}, "structure": {"cell": {"a": 13.063, "b": 7.8, "c": 13.09}, "sites": [["Rb", "8e", 0.217, 0, 0], ["Mg", "4c", 0, 0.0013, 0.25], ["Mg", "8f", 0, 0.3617, 0.6126], ["Mg", "8g", 0.1392, 0.3736, 0.25], ["Sb", "8f", 0, 0.2647, 0.0929], ["Sb", "8g", 0.1602, 0.746, 0.25]], "relaxed_in": "r²SCAN+rVV10", "starting_structure": "a guess, made by putting other elements into another crystal's structure, and relaxing or resizing it with learned potentials"}, "ground_state": {"method": "r²SCAN+rVV10", "program": "our DFT code", "energy_above_hull_meV_per_atom": 0, "magnetic_order": "none"}, "run_times": {"this_property": ["Our DFT code, r²SCAN+rVV10 single point with Bader charges (22 atoms, 75 k-points): 25 s on 16 vCPUs (Intel Xeon)."]}}